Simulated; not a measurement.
{"material": "amorphous Si₆₀Al₃₄Y₆ oxynitride with 33% N", "family": "silicate, aluminate and oxynitride glasses", "design": {"Al": 34, "Mg": 0, "Sr": 0, "La": 0, "Y": 6, "Sc": 0, "Ta": 0, "Ti": 0, "nitrogen": 33}, "nominal_atomic_percent": {"Si": 23.57, "Al": 13.36, "Y": 2.36, "O": 40.67, "N": 20.03}, "method": "One small cell of this glass, which a learned potential quenched from the melt. r²SCAN in the DFT code relaxed the atoms without spin, in a cell whose volume the potential had set, and HSE06 was run on the result. A gap lies between a cell's highest filled and lowest empty levels at Γ, so tail and defect states count. The formation energy is from the elements' crystals and O₂ and N₂ molecules, with no correction. The quench is many orders of magnitude faster than any real melt's, and the glass has no hydrogen or pores, so a deposited film may be denser or lighter. This composition may crystallise, unmix or lose nitrogen when it is really melted.", "check_against_measurements": "None of these values has been checked against measurements.", "atoms_in_the_cell": {"Al": 10, "N": 16, "O": 32, "Si": 19, "Y": 2}, "shows_crystalline_order": false, "formation_energy_ev_per_atom": -2.324, "r2scan_gap_ev": 3.628, "hse06_gap_ev": 4.56, "relaxation": {"converged": true, "steps": 8, "energy_change_ev": -0.119, "largest_force_left_ev_per_angstrom": 0.007}, "structure_from_the_learned_potential": {"cubic_cell_side_angstrom": 9.914, "positions_angstrom": {"Al": [[1.641, 5.472, 2.046], [9.754, 2.928, 1.961], [3.698, 0.601, 3.486], [2.517, 3.329, 3.659], [5.565, 1.612, 1.239], [6.253, 9.618, 8.594], [4.621, 5.355, 3.053], [6.691, 7.278, 1.378], [2.305, 8.618, 5.601], [2.105, 0.719, 7.485]], "N": [[8.026, 6.71, 0.075], [8.812, 3.757, 5.957], [4.16, 0.632, 1.649], [2.529, 8.305, 1.262], [7.756, 8.739, 7.725], [9.355, 4.83, 8.314], [7.59, 7.35, 3.019], [0.778, 6.247, 0.47], [2.273, 0.414, 9.336], [9.856, 8.955, 9.734], [5.85, 1.033, 7.156], [5.438, 5.969, 4.637], [0.336, 6.081, 3.539], [2.87, 6.202, 3.268], [5.077, 7.648, 2.58], [2.81, 8.946, 3.913]], "O": [[4.464, 4.489, 6.67], [1.868, 6.945, 5.807], [6.652, 2.77, 1.781], [6.948, 8.822, 0.257], [3.263, 9.114, 7.013], [2.667, 7.091, 8.62], [4.541, 8.897, 9.188], [1.328, 3.755, 2.336], [3.096, 5.327, 0.844], [4.655, 3.051, 8.817], [6.25, 1.255, 9.582], [8.691, 4.261, 1.109], [4.875, 7.01, 7.246], [1.234, 0.082, 6.014], [7.797, 0.423, 5.397], [5.124, 0.693, 4.476], [6.93, 5.568, 6.912], [1.887, 4.352, 5.036], [6.501, 8.194, 5.359], [6.077, 5.387, 1.683], [2.797, 2.358, 7.054], [7.167, 3.337, 8.188], [0.074, 8.464, 2.477], [4.106, 3.693, 3.126], [2.258, 1.632, 3.838], [2.398, 4.53, 8.366], [0.419, 1.508, 8.159], [7.75, 4.44, 3.466], [9.13, 2.324, 3.551], [6.675, 2.634, 4.942], [9.15, 8.24, 5.024], [0.119, 1.525, 0.992]], "Si": [[6.009, 2.253, 8.286], [7.872, 8.799, 6.011], [8.295, 8.249, 9.294], [3.845, 7.963, 7.991], [3.629, 3.605, 7.707], [6.159, 7.365, 3.966], [9.178, 7.362, 3.54], [7.186, 4.249, 1.982], [5.434, 5.769, 6.295], [3.365, 7.818, 2.777], [1.686, 5.941, 4.56], [2.301, 5.792, 9.475], [8.026, 4.434, 7.307], [0.6, 0.692, 9.587], [6.263, 1.163, 5.496], [9.14, 5.498, 9.819], [0.827, 8.047, 1.0], [3.363, 9.621, 0.473], [8.112, 3.273, 4.54]], "Y": [[0.404, 0.391, 4.053], [0.752, 3.476, 7.03]]}}, "structure_relaxed_by_dft": {"cubic_cell_side_angstrom": 9.914, "positions_angstrom": {"Al": [[1.643, 5.49, 2.047], [9.765, 2.935, 1.954], [3.701, 0.579, 3.498], [2.525, 3.321, 3.622], [5.487, 1.716, 1.23], [6.265, 9.653, 8.599], [4.611, 5.322, 3.049], [6.697, 7.294, 1.393], [2.299, 8.589, 5.61], [2.115, 0.728, 7.48]], "N": [[8.034, 6.73, 0.097], [8.816, 3.767, 5.967], [4.164, 0.627, 1.659], [2.508, 8.32, 1.27], [7.752, 8.741, 7.715], [9.333, 4.827, 8.329], [7.58, 7.309, 3.031], [0.784, 6.238, 0.467], [2.292, 0.448, 9.332], [9.855, 8.964, 9.717], [5.851, 1.045, 7.165], [5.418, 5.948, 4.628], [0.346, 6.078, 3.539], [2.885, 6.175, 3.284], [5.073, 7.65, 2.578], [2.788, 8.93, 3.914]], "O": [[4.489, 4.473, 6.7], [1.863, 6.917, 5.817], [6.672, 2.771, 1.811], [6.965, 8.857, 0.239], [3.269, 9.11, 7.002], [2.671, 7.114, 8.634], [4.549, 8.896, 9.189], [1.347, 3.763, 2.29], [3.118, 5.357, 0.852], [4.63, 3.041, 8.859], [6.229, 1.291, 9.6], [8.688, 4.288, 1.131], [4.874, 7.003, 7.239], [1.239, 0.083, 6.007], [7.782, 0.401, 5.396], [5.109, 0.68, 4.502], [6.947, 5.587, 6.888], [1.891, 4.329, 5.012], [6.502, 8.168, 5.351], [6.068, 5.375, 1.688], [2.792, 2.38, 7.063], [7.13, 3.359, 8.161], [0.048, 8.43, 2.454], [4.121, 3.651, 3.087], [2.253, 1.625, 3.806], [2.396, 4.546, 8.382], [0.416, 1.498, 8.138], [7.76, 4.441, 3.497], [9.177, 2.328, 3.567], [6.697, 2.613, 4.934], [9.155, 8.222, 5.017], [0.118, 1.542, 0.969]], "Si": [[5.989, 2.271, 8.293], [7.867, 8.779, 5.995], [8.287, 8.263, 9.283], [3.86, 7.967, 7.983], [3.625, 3.609, 7.734], [6.147, 7.342, 3.965], [9.165, 7.336, 3.543], [7.187, 4.263, 2.012], [5.443, 5.758, 6.287], [3.354, 7.794, 2.782], [1.692, 5.923, 4.563], [2.318, 5.805, 9.486], [8.014, 4.44, 7.304], [0.609, 0.706, 9.57], [6.267, 1.156, 5.5], [9.137, 5.507, 9.832], [0.812, 8.049, 0.981], [3.362, 9.622, 0.478], [8.129, 3.264, 4.551]], "Y": [[0.436, 0.356, 4.024], [0.753, 3.504, 7.032]]}}, "run_times": ["a learned potential's quench at 7 K/ps in LAMMPS, 4 melts to a run, 4 runs (399 to 402 atoms): 4,329 to 4,925 s each on 4 vCPUs (AMD EPYC).", "a learned potential's quench of 6 small cells in LAMMPS (79 atoms): 274 s on 4 vCPUs (AMD EPYC).", "r²SCAN relaxation, 6 runs (79 to 81 atoms): 21 to 64 s each on 16 vCPUs (AMD EPYC, Intel Xeon).", "r²SCAN single point, 6 runs (79 to 81 atoms): 5 to 20 s each on 16 vCPUs (AMD EPYC, Intel Xeon).", "HSE06 single point, 6 runs (79 to 81 atoms): 12 to 48 s each on 16 vCPUs (AMD EPYC, Intel Xeon)."]}